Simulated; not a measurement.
{"series": "Defects on a site of O in cuprite Cu2O, at the charge +1", "what_changes": "the guest", "about": "These values are gathered from the members' own records, and the series may have further members that aren't given here. A pair of members is compared in the methods that have both. The methods disagree on it if two put it in opposite orders, each by more than any stated margin, and it's otherwise too close to tell if one is within that margin. Signs are counted likewise. A percentage is null where the mean size is within the margin. Agreement between methods doesn't show that they're right.", "quantities": [{"quantity": "the relaxation volume with the Fermi level tied to the conduction band's edge, in Å³", "methods_and_checks": ["Plane-wave PAW DFT, from supercells' stresses, with each method on its own lattice. Against measurements, and as a share of their mean size, HSE06 missed the volumes of 12 dopants in Si, Ge, GaAs and diamond by 20% on average, the pressure shifts of 16 levels in Si, Ge, GaAs and InP by 19%, and the traceless dipoles of 6 defects in Si and diamond by 26%, with every clear sign right. Most of those levels' shifts are largely the band's own. No other host was checked, and so no oxide or nitride."], "members": [{"member": "Cl on a site of O", "HSE06": 24.0, "DD-r²SCAN": 22.0, "r²SCAN": 20.0}, {"member": "N on a site of O", "HSE06": 2.3, "DD-r²SCAN": 1.9, "r²SCAN": 1.6}], "agreement": {"margin": 0.7, "all methods": {"on_each_member's_sign": {"agree": 2, "disagree": 0}, "on_each_pair's_order": {"agree": 1, "disagree": 0}}, "DD-r²SCAN against HSE06": {"on_each_member's_sign": {"agree": 2, "disagree": 0}, "on_each_pair's_order": {"agree": 1, "disagree": 0}, "mean_difference": -1.2, "mean_absolute_difference_as_percent_of_the_mean_size": 9.1, "mean_absolute_difference_in_changes_between_members_as_percent_of_their_mean_size": 7.4}, "r²SCAN against HSE06": {"on_each_member's_sign": {"agree": 2, "disagree": 0}, "on_each_pair's_order": {"agree": 1, "disagree": 0}, "mean_difference": -2.35, "mean_absolute_difference_as_percent_of_the_mean_size": 17.9, "mean_absolute_difference_in_changes_between_members_as_percent_of_their_mean_size": 15.2}}}]}